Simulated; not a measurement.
{"property": "energy of a planar fault in a random alloy", "host": "Cu", "host_structure": "fcc", "alloy": "Cu(1−x)Zn(x) at x = 0.333", "fault": "midpoint of the slip by 1/6[1 1 -2] on (1 1 1)", "series": ["The midpoint of the slip by 1/6[1 1 -2] on (1 1 1) in fcc Cu(1−x)Zn(x)"], "definition": "The energy is the excess over the same cell before it slips, for each unit of area. The midpoint lies at or near the top of the slip's barrier. It's the mean over six planes, each slipped in turn, with no atoms changing places, and so with no segregation. The alloy is taken as random, in the host's structure, and needn't be stable so.", "method": "r²SCAN, with plane waves and PAW, in a leaning periodic cell of 72 atoms with no vacuum, and one fault in its 13 Å. The cell is a special quasirandom one of our own making, with as many guests in each plane, annealed so that their pairs, and the changes in those on slipping, are near a random alloy's. Its volume and atoms were relaxed. After each slip the atoms and the cell's height relaxed again, with each atomic plane's centre held sideways. The plane waves faded out smoothly about a cutoff of 450 eV, with Gaussian smearing of 0.2 eV, and energies are taken to zero width. It was relaxed on 3×3×2 k-points, and its energy is on 6×6×4. The DFT code's search for lower electronic states ran on each final structure, on the coarser mesh, and included magnetic ones. PBEsol and RPBE repeated every slip as single points on r²SCAN's structures, at 360 and 360 eV. The structures were scaled by 0.997 for PBEsol and 1.027 for RPBE, which brings the pure host to that functional's own volume. There is no spin–orbit coupling, and no vibration or temperature. r²SCAN took 3 such cells, from different seeds, and the energy is their mean. The other methods took the first alone, and add r²SCAN's change from that to the mean. The details below are the first's.", "known_errors": "The energy of slip hasn't been checked against measurements. Denser k-meshes moved three metallic alloys' energies by about 2 mJ/m² or less, which is up to a third of a small one. Six pure metals in this short cell were within 3 mJ/m² of their own records, which is 16% for Ag. Dilute cells from different seeds can be alike, and then understate the error. ", "fault_energy_mJ_per_m2": {"r2SCAN": 131, "PBEsol": 132, "RPBE": 111}, "agreement": "The methods agree on the sign. They span 21, or 17% of their mean size.", "by_cell_r2SCAN_mJ_per_m2": [132, 129, 131], "by_slip_mJ_per_m2": {"r2SCAN": [135, 128, 129, 142, 127, 131], "PBEsol": [136, 129, 130, 143, 128, 132], "RPBE": [114, 109, 109, 120, 109, 111]}, "standard_deviation_of_single_slips_r2SCAN_mJ_per_m2": 5.5, "at_the_fault_r2SCAN": {"on_the_coarser_mesh_mJ_per_m2": 137, "expansion_along_the_normal_ang": 0.04, "bonds_across_a_plane": {"Cu–Cu": {"count": 11.0, "mean_ang": 2.524}, "Cu–Zn": {"count": 13.0, "mean_ang": 2.6}, "Zn–Zn": {"count": 2.8, "mean_ang": 2.58}}}, "before_the_slip_r2SCAN": {"a_ang": 3.647, "a_over_the_host's": 1.02, "bonds_in_the_cell": {"Cu–Cu": {"count": 191.0, "mean_ang": 2.571}, "Cu–Zn": {"count": 194.0, "mean_ang": 2.574}, "Zn–Zn": {"count": 47.0, "mean_ang": 2.638}}, "mean_bader_charges_e": {"Cu": -0.08, "Zn": 0.15}, "cell_ang": [[7.737, -4.467, 0.0], [0.0, 8.934, 0.0], [0.0, 0.0, 12.634]], "atoms_ang": ["Cu 1.270 0.769 1.044", "Zn 2.514 2.962 1.047", "Cu 3.869 0.752 1.065", "Zn 5.199 2.955 0.986", "Cu 6.475 0.728 1.072", "Cu -0.008 7.451 1.061", "Cu 1.257 5.207 1.063", "Zn 2.585 -1.447 1.062", "Zn 3.913 5.209 1.046", "Cu 5.188 -1.488 1.074", "Cu 6.475 -3.702 1.047", "Cu -0.022 2.979 1.048", "Cu 2.558 1.510 3.168", "Cu 3.854 3.698 3.163", "Zn 5.151 1.466 3.153", "Zn 6.428 3.773 3.188", "Cu -0.001 5.951 3.171", "Zn 1.273 -0.685 3.140", "Zn 2.565 5.895 3.161", "Cu 3.876 -0.736 3.149", "Cu 5.164 -2.959 3.160", "Cu 6.461 -0.747 3.142", "Cu -0.019 1.526 3.144", "Cu 1.258 3.705 3.161", "Cu -0.002 0.009 5.270", "Cu 1.263 2.246 5.240", "Zn 2.561 0.068 5.301", "Cu 3.872 2.251 5.258", "Zn 5.203 -0.006 5.272", "Cu 6.426 2.248 5.283", "Cu 0.010 4.438 5.253", "Zn 1.222 6.662 5.326", "Cu 2.570 4.436 5.251", "Zn 3.911 -2.250 5.247", "Cu 5.159 4.454 5.262", "Cu 6.479 -2.235 5.236", "Cu 1.297 0.731 7.389", "Zn 2.544 2.931 7.329", "Cu 3.884 0.734 7.379", "Cu 5.159 2.985 7.372", "Zn 6.490 0.736 7.377", "Cu 0.005 7.449 7.392", "Cu 1.280 5.186 7.378", "Cu 2.579 -1.474 7.370", "Zn 3.865 5.216 7.345", "Cu 5.174 -1.492 7.389", "Zn 6.497 -3.705 7.330", "Cu 0.005 2.968 7.373", "Cu 2.553 1.488 9.450", "Zn 3.840 3.707 9.543", "Zn 5.146 1.452 9.482", "Zn 6.506 3.730 9.514", "Cu 0.002 5.930 9.476", "Cu 1.300 -0.726 9.463", "Zn 2.536 5.985 9.443", "Cu 3.873 -0.744 9.457", "Cu 5.181 -2.981 9.452", "Cu 6.462 -0.772 9.484", "Cu 0.005 1.500 9.484", "Cu 1.263 3.704 9.484", "Cu -0.007 0.021 11.600", "Cu 1.268 2.260 11.562", "Zn 2.541 0.077 11.546", "Cu 3.847 2.237 11.590", "Zn 5.217 0.003 11.627", "Cu 6.445 2.223 11.581", "Cu 0.010 4.443 11.589", "Zn 1.208 6.679 11.596", "Cu 2.561 4.470 11.583", "Zn 3.941 -2.261 11.539", "Cu 5.192 4.470 11.577", "Cu 6.484 -2.244 11.578"]}, "run_times": ["r²SCAN relaxation of the perfect crystal, in the DFT code (1 atoms): 12 s on 8 vCPUs (AMD EPYC).", "r²SCAN relaxation and single point of the perfect alloy, in the DFT code, 3 runs (72 atoms): 562 to 705 s each on 16 vCPUs (AMD EPYC).", "r²SCAN relaxation and single point of the alloy, slipped on one plane, in the DFT code, 18 runs (72 atoms): 411 to 584 s each on 16 vCPUs (AMD EPYC).", "PBEsol search for the perfect crystal's volume, in the DFT code (1 atoms): 4 s on 8 vCPUs (AMD EPYC).", "PBEsol single points on r²SCAN's structures, in the DFT code, 7 runs (72 atoms): 153 to 188 s each on 16 vCPUs (AMD EPYC).", "RPBE search for the perfect crystal's volume, in the DFT code (1 atoms): 6 s on 8 vCPUs (AMD EPYC).", "RPBE single points on r²SCAN's structures, in the DFT code, 7 runs (72 atoms): 166 to 237 s each on 16 vCPUs (AMD EPYC)."]}